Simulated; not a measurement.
{"formula": "BaAgF5", "space_group": "P-1", "property": "Bader charges", "method": {"name": "r²SCAN, with Bader's analysis of the density", "program": "our DFT code", "known_error": "In our tests on over 100 crystals, our DFT code's and VASP's mean charges of an element differed by 0.01 e in the median, and by about 0.3 e at most, in perchlorates, where our DFT code's match a calculation with all the electrons."}, "notes": ["Sites are numbered by element in the order of the structure's list, and are given only where an element's atoms differ by 0.05 e or more.", "A Bader charge is not an oxidation state: in a salt it's usually smaller, and in an alloy it also counts how the atoms share the space.", "Our own script averages the atoms' charges, and gives any maximum of the density on a bond between two like atoms of a non-metal or metalloid to those atoms.", "The remaining notes are on the crystal's structure and ground state.", "In our tests on oxides and fluorides of Cu or Ag that is beyond divalent, the gap in r²SCAN was typically 45 to 65% narrower than HSE06's, which may itself be too wide."], "structure": {"cell": {"a": 4.646, "b": 6.231, "c": 7.628, "alpha": 89.76, "beta": 104.97, "gamma": 91.71}, "sites": [["Ag", "2i", -0.0047, 0.295, 0.1582], ["Ba", "2i", 0.3233, 0.2053, 0.6689], ["F", "2i", 0.2034, 0.9856, 0.3686], ["F", "2i", 0.2179, 0.4937, 0.3455], ["F", "2i", 0.2525, 0.8906, 0.0208], ["F", "2i", 0.2475, 0.3624, -0.0024], ["F", "2i", 0.2719, 0.7484, 0.6883]], "relaxed_in": "r²SCAN", "starting_structure": "a guess, made by putting other elements into another crystal's structure, and relaxing or resizing it with learned potentials"}, "values": {"mean_charges_e": {"Ag": 1.53, "Ba": 1.76, "F": -0.66}, "charges_of_unlike_sites_e": {"F1": -0.82, "F2": -0.65, "F3": -0.59, "F4": -0.63, "F5": -0.6}, "mean_basin_volumes_Å3": {"Ag": 13.2, "Ba": 24.0, "F": 13.9}}, "ground_state": {"method": "r²SCAN", "program": "our DFT code", "energy_above_hull_meV_per_atom": 7, "magnetic_order": "none"}, "run_times": {"this_property": ["Our DFT code, r²SCAN single point with Bader charges (14 atoms, 168 k-points): 12 s on 16 vCPUs (AMD EPYC)."]}}